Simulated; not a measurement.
{"material": "P6/mmm BaAg₅(0001) on P-3m1 Ba₃MgNb₂O₉(0001)", "family": "metals on semiconductors and insulators", "design": {"substrate": "Ba3MgNb2O9", "film": "BaAg5", "fit": 1}, "method": "One abrupt interface between two stoichiometric slabs in vacuum, at 0 K, with the film strained to the substrate. Indices are on the axes of each space group's standard setting. Each crystal was relaxed beforehand in r²SCAN+rVV10 in VASP. The learned potential PET-MAD ranked its faces and endings, and with D3 chose the arrangement, and but for magnetic metals and some other magnets set the film's thinning and inner displacements and each slab's far face, which DFT holds as they are. r²SCAN+rVV10 in our DFT code (PAW, 480 eV, dipole correction) relaxed up to 6 Å on each side of the interface, and the same atoms of each slab alone, for up to three pairs of endings. The values are those of the pair with the highest work of separation less the cost of its two cuts, which is the potential's less what the bare slabs gain in DFT. Band edges are those of the unstrained bulk crystals in HSE06, plus any spin–orbit shift from r²SCAN in VASP, lined up by the atoms' potentials in each slab's middle, and followed to the interface along any field there.", "check_against_measurements": {"summary": "The barriers were compared with published measurements on 249 pairs, whatever face was measured and with a pair's two barriers related by its measured gap, and were 0.45 eV off for electrons and 0.53 for holes (root mean square), with the largest misses on wide gaps. Their differences between two substrates under one metal beat predicting none, though for electrons only narrowly without the gaps of over 5 eV, but those between two metals on one substrate didn't: they were 0.44 eV off against 0.38, though 70% of those measured at 0.2 eV or more had the right sign. The works were compared with those of 62 pairs, mostly from liquid drops on ceramics or glass and then raised by 28% (the median by which the solid metals' calculated surface energies exceed their liquids' measured surface tensions), and were 0.76 J/m² too high on average, most of all on nitrides, SiC and diamond, and their differences were worse than predicting none (1.04 against 0.54 J/m²). The dipole is unchecked. Where two metals' barriers were calculated to differ by 0.65 eV or more, the measured difference was typically a third of that, so a ranking of metals is the calculation's, and may not hold in real contacts. The 25 electron barriers that were calculated at 0.6 eV or less, with 1.5 eV or more for holes, were 0.5 eV too low on average. About a fifth of the library was added after this comparison: most of its magnets, ordered alloys and semimetals, every crystal of over 24 atoms, and those with Pr, Nd or a noble gas. Eleven electron barriers with those metals, seven of them Cr's, were then 0.77 eV off, or 0.43 without Cr on BN, which was 2.2 eV too low. Three more were stopped unfinished.", "properties": {"electron barrier": {"bar": "missed, with an error in a change of substrate of 0.63 eV, against a bar of 0.40 and 1.31 for predicting no change", "least_change_taken_as_resolved": "0.65 eV"}, "hole barrier": {"bar": "missed, with an error in a change of substrate of 0.80 eV, against a bar of 0.40 and 1.71 for predicting no change", "least_change_taken_as_resolved": "0.8 eV"}}, "failed": {"a barrier's change between two metals on one substrate": "an error of 0.44 eV, against a bar of 0.40 and 0.38 for predicting no change", "work of separation": "an error in a change of 1.04 J/m², against a bar of 0.45 and 0.54 for predicting no change"}}, "known_limit": "Against measurements of liquid metals on crystals with a gap, this method's works of separation did worse than predicting no change. They are those of ideal, clean faces, and can be many times the measured ones, above all on diamond, SiC and nitrides.", "warnings": ["Nothing tests how far the two crystals would react in time, or whether this interface could be grown. Other faces, endings or oxygen contents can give very different values."], "caution": "Some of these results are doubtful; see the notes after them.", "substrate": {"formula": "Ba3MgNb2O9", "space_group": "P-3m1", "lattice_lengths_A": [5.762, 5.762, 7.072], "face": "(0001)", "cells_in_the_ending": 2, "outer_planes_before_relaxing": "Mg, Ba₂O₆ at 1.2 Å, Nb₂ at 2.3 Å", "on_the_relaxed_bare_face": "each element's outermost atom lies at a depth of 0.0 Å for Mg, 0.6 Å for O, 0.7 Å for Ba and 1.7 Å for Nb", "hse06_gap_eV": 4.26, "r2scan_rvv10_gap_without_spin_orbit_coupling_eV": 3.29, "spin_orbit_coupling_included": true, "bare_ionisation_energy_eV": 4.9, "bare_electron_affinity_eV": 0.64}, "film": {"formula": "BaAg5", "space_group": "P6/mmm", "lattice_lengths_A": [5.825, 5.825, 4.541], "face": "(0001)", "cells_in_the_ending": 1, "outer_planes_before_relaxing": "BaAg₂, Ag₃ at 2.3 Å", "on_the_relaxed_bare_face": "each element's outermost atom lies at a depth of 0.0 Å for Ba and 0.4 Å for Ag", "note": "The lattice lengths are the unstrained crystal's, and the bare levels the strained film's.", "bare_work_function_eV": 2.86}, "fit": "2 cells of BaAg₅(0001) on 2 of Ba₃MgNb₂O₉(0001), with [11-20] along [2-1-10], in 57.5 Å² and 126 atoms; the film is strained by −1.1% and −1.1% in the plane and +1.2% along its normal", "values": {"electron_barrier_eV": 0.51, "hole_barrier_eV": 3.75, "work_of_separation_J_per_m2": 1.34, "shortest_distance_across_A": 2.6, "interface_dipole_eV": 1.71}, "standard_errors": {}, "definitions": {"electron_barrier_eV": "The substrate's conduction edge less the Fermi level.", "hole_barrier_eV": "The Fermi level less the substrate's valence edge.", "work_of_separation_J_per_m2": "The energy to part the interface into two relaxed slabs, with the film still strained.", "shortest_distance_across_A": "The shortest distance between an atom of the substrate and one of the film.", "interface_dipole_eV": "How far joining raises the film's levels against the substrate's, from where a common vacuum level puts them."}, "search": ["the learned potential PET-MAD, with D3's dispersion, relaxed 32 placings of 2 pairs of endings, and has a work of separation of 1.42 J/m² for this one", "Ba₃MgNb₂O₉(0001) is made neutral by a partly filled outer plane, and ends, before relaxing and in 2 cells of its face, in Mg, Ba₂O₆ at 1.2 Å, Nb₂ at 2.3 Å", "BaAg₅ ends, before relaxing and in one cell of its face, in BaAg₂, Ag₃ at 2.3 Å"], "other_endings": ["in the same DFT with BaAg₅ ending in Ag₃, BaAg₂ at 2.3 Å, which ranks 0.42 J/m² behind: electron barrier 1.49 eV, hole barrier 2.76 eV, dipole +2.08 eV and work of separation 0.92 J/m², with a bare work function of 4.22 eV for BaAg₅ and Ag–O nearest across (its joined cell's furthest atom, of Mg, moved 0.46 Å)"], "bonding": "shortest distance across 2.60 Å (Ag–Mg, the film's atom first); contacts within 1.17 times their covalent radii and 0.7 Å of both atoms' shortest: Ag–Mg 1.7 per nm² at 2.60 Å, Ba–O 10.4 per nm² at 2.77–3.05 Å, Ag–Ba 3.5 per nm² at 3.47–3.49 Å, Ba–Nb 1.7 per nm² at 3.47 Å", "structure": {"cell_A": [[-2.881, 4.99, 0.0], [-8.643, -4.99, 0.0], [0.0, 0.0, 48.0]], "symbols": "Mg Ba Ba O O O O O O Nb Nb Ba O O O Ba O O O Nb Nb O O O O O O Ba Ba Mg Mg Ba Ba O O O O O O Nb Nb Ba O O O Ba O O O Nb Nb O O O O O O Ba Ba Mg Mg Ba Ba O O O O O O Nb Nb Ba O O O Ba O O O Nb Nb O O O O O O Ba Ba Mg Ag Ag Ag Ba Ag Ag Ag Ag Ag Ba Ag Ag Ag Ag Ag Ba Ag Ag Ag Ag Ag Ba Ag Ag Ag Ag Ag Ba Ag Ag Ag Ag Ag Ba Ag Ag", "substrate_atoms": 90, "positions_from_the_learned_potential_A": [[-8.64, -4.99, 6.86], [-3.04, 1.57, 7.62], [-5.62, -3.24, 7.53], [-5.78, 1.7, 7.67], [-4.38, 4.12, 7.45], [-4.29, -0.86, 7.66], [-8.65, -3.25, 7.44], [-7.24, -0.86, 7.64], [-10.01, -0.86, 7.44], [-2.91, -1.68, 8.55], [-8.6, -1.64, 8.54], [-11.52, 0.0, 10.03], [-1.48, 2.47, 9.83], [-4.28, 2.51, 9.87], [-2.85, 0.03, 9.87], [-5.77, -0.0, 9.82], [-4.34, -2.5, 9.88], [-7.22, -2.53, 9.83], [-8.68, -0.0, 9.84], [-2.88, 1.66, 11.12], [-5.75, -3.32, 11.13], [-2.88, 3.28, 12.18], [-4.28, 0.85, 12.18], [-1.48, 0.85, 12.18], [-5.76, -1.71, 12.18], [-7.16, -4.14, 12.18], [-7.24, 0.85, 12.18], [-5.76, 3.33, 12.23], [-8.64, -1.66, 12.23], [0.0, 0.0, 13.41], [-5.76, -0.0, 13.41], [-2.88, 1.66, 14.59], [-5.76, -3.33, 14.59], [-5.76, 1.71, 14.64], [-4.36, 4.14, 14.64], [-4.28, -0.85, 14.64], [-8.64, -3.28, 14.64], [-7.24, -0.85, 14.64], [-10.04, -0.85, 14.64], [-5.76, 3.33, 15.68], [-8.64, -1.66, 15.68], [0.0, 0.0, 16.95], [-1.44, 2.49, 16.95], [-4.32, 2.49, 16.95], [-2.88, -0.0, 16.95], [-5.76, -0.0, 16.95], [-7.2, 2.49, 16.95], [-7.2, -2.49, 16.95], [-8.64, -0.0, 16.95], [-2.88, 1.66, 18.21], [-5.76, -3.33, 18.21], [-2.88, 3.28, 19.25], [-4.28, 0.85, 19.25], [-1.48, 0.85, 19.25], [-5.76, -1.71, 19.25], [-7.16, -4.14, 19.25], [-7.24, 0.85, 19.25], [-5.76, 3.33, 19.3], [-8.64, -1.66, 19.3], [0.0, 0.0, 20.48], [-5.76, -0.0, 20.48], [-2.88, 1.66, 21.66], [-5.76, -3.33, 21.66], [-5.76, 1.71, 21.71], [-4.36, 4.14, 21.71], [-4.28, -0.85, 21.71], [-8.64, -3.28, 21.71], [-7.24, -0.85, 21.71], [-10.04, -0.85, 21.71], [-5.75, 3.33, 22.74], [-8.65, -1.67, 22.73], [-11.52, 0.0, 24.11], [-10.08, -2.49, 24.03], [-4.35, 2.5, 24.02], [-2.9, -0.02, 24.03], [-5.75, 0.0, 23.95], [-7.18, 2.5, 24.04], [-7.2, -2.49, 24.05], [-8.63, -0.01, 24.05], [-2.87, 1.68, 25.29], [-8.64, 1.64, 25.28], [-2.91, 3.23, 26.35], [-4.29, 0.88, 26.4], [-1.55, 0.88, 26.34], [-5.73, -1.73, 26.39], [-9.96, 0.89, 26.37], [-7.23, 0.86, 26.39], [-2.8, -1.58, 26.29], [-8.7, -1.75, 26.34], [-5.75, -0.02, 27.28], [-8.76, -3.2, 41.14], [-1.56, -0.71, 41.14], [-10.2, -0.71, 41.14], [-2.99, 1.78, 39.02], [-8.75, -1.54, 38.87], [-0.11, 0.12, 38.87], [-8.76, -3.21, 36.6], [-1.55, -0.71, 36.6], [-10.2, -0.71, 36.6], [-2.98, 1.75, 34.21], [-8.81, -1.52, 34.31], [-0.09, 0.07, 34.29], [-8.77, -3.21, 32.08], [-1.54, -0.75, 31.96], [-10.2, -0.72, 31.88], [-3.0, 1.89, 28.74], [-8.5, -1.69, 29.78], [-0.24, 0.32, 29.72], [-5.88, 1.79, 41.14], [-7.32, -0.71, 41.14], [-4.44, -0.71, 41.14], [-5.87, -3.21, 39.02], [-2.99, -1.54, 38.87], [-5.87, 0.12, 38.87], [-5.87, 1.78, 36.6], [-7.32, -0.71, 36.6], [-4.43, -0.71, 36.6], [-5.9, -3.18, 34.23], [-2.94, -1.58, 34.32], [-5.89, 0.17, 34.33], [-5.87, 1.78, 31.97], [-7.35, -0.67, 32.1], [-4.41, -0.71, 32.13], [-8.68, 1.58, 28.74], [-3.14, -1.44, 29.75], [-5.83, -0.07, 29.88]], "relaxed_positions_A": [[-8.64, -4.99, 6.86], [-3.04, 1.57, 7.62], [-5.62, -3.24, 7.53], [-5.78, 1.7, 7.67], [-4.38, 4.12, 7.45], [-4.29, -0.86, 7.66], [-8.65, -3.25, 7.44], [-7.24, -0.86, 7.64], [-10.01, -0.86, 7.44], [-2.91, -1.68, 8.55], [-8.6, -1.64, 8.54], [-11.52, 0.0, 10.03], [-1.48, 2.47, 9.83], [-4.28, 2.51, 9.87], [-2.85, 0.03, 9.87], [-5.77, -0.0, 9.82], [-4.34, -2.5, 9.88], [-7.22, -2.53, 9.83], [-8.68, -0.0, 9.84], [-2.88, 1.66, 11.12], [-5.75, -3.32, 11.13], [-2.88, 3.28, 12.18], [-4.28, 0.85, 12.18], [-1.48, 0.85, 12.18], [-5.76, -1.71, 12.18], [-7.16, -4.14, 12.18], [-7.24, 0.85, 12.18], [-5.76, 3.33, 12.23], [-8.64, -1.66, 12.23], [0.0, 0.0, 13.41], [-5.76, 0.0, 13.41], [-2.88, 1.66, 14.59], [-5.76, -3.33, 14.59], [-5.76, 1.71, 14.64], [-4.36, 4.14, 14.64], [-4.28, -0.85, 14.64], [-8.64, -3.28, 14.64], [-7.24, -0.85, 14.64], [-10.04, -0.85, 14.64], [-5.76, 3.33, 15.68], [-8.64, -1.66, 15.68], [0.0, 0.0, 16.95], [-1.44, 2.49, 16.95], [-4.32, 2.49, 16.95], [-2.88, 0.0, 16.95], [-5.76, 0.0, 16.95], [-7.2, 2.49, 16.95], [-7.2, -2.49, 16.95], [-8.64, 0.0, 16.95], [-2.88, 1.66, 18.21], [-5.76, -3.33, 18.21], [-2.88, 3.28, 19.25], [-4.28, 0.85, 19.25], [-1.48, 0.85, 19.25], [-5.76, -1.71, 19.25], [-7.16, -4.14, 19.25], [-7.24, 0.85, 19.25], [-5.76, 3.33, 19.3], [-8.64, -1.66, 19.3], [0.0, 0.0, 20.48], [-5.76, 0.0, 20.48], [-2.88, 1.66, 21.66], [-5.76, -3.33, 21.66], [-5.76, 1.71, 21.71], [-4.36, 4.14, 21.71], [-4.28, -0.85, 21.71], [-8.64, -3.28, 21.71], [-7.24, -0.85, 21.71], [-10.04, -0.85, 21.71], [-5.75, 3.33, 22.75], [-8.65, -1.67, 22.74], [-11.53, -0.0, 24.13], [-10.08, -2.48, 24.02], [-4.34, 2.51, 24.01], [-2.91, -0.01, 24.01], [-5.76, 0.0, 23.96], [-7.18, 2.5, 24.03], [-7.2, -2.49, 24.04], [-8.63, -0.01, 24.04], [-2.88, 1.67, 25.3], [-8.64, 1.65, 25.29], [-2.9, 3.23, 26.34], [-4.3, 0.87, 26.38], [-1.54, 0.87, 26.31], [-5.73, -1.72, 26.36], [-9.96, 0.89, 26.35], [-7.23, 0.86, 26.38], [-2.81, -1.59, 26.3], [-8.71, -1.74, 26.35], [-5.76, -0.02, 27.29], [-8.75, -3.21, 41.16], [-1.55, -0.72, 41.16], [-10.19, -0.72, 41.16], [-2.98, 1.78, 39.04], [-8.74, -1.55, 38.89], [-0.1, 0.12, 38.89], [-8.74, -3.22, 36.62], [-1.54, -0.72, 36.62], [-10.18, -0.72, 36.62], [-2.96, 1.73, 34.18], [-8.79, -1.51, 34.33], [-0.09, 0.05, 34.31], [-8.75, -3.22, 32.1], [-1.53, -0.75, 31.99], [-10.19, -0.73, 31.92], [-2.98, 1.92, 28.78], [-8.52, -1.69, 29.81], [-0.22, 0.3, 29.76], [-5.87, 1.78, 41.16], [-7.31, -0.72, 41.16], [-4.43, -0.72, 41.16], [-5.86, -3.21, 39.04], [-2.98, -1.55, 38.89], [-5.86, 0.12, 38.89], [-5.86, 1.77, 36.62], [-7.3, -0.72, 36.62], [-4.42, -0.72, 36.62], [-5.89, -3.18, 34.18], [-2.92, -1.59, 34.34], [-5.89, 0.16, 34.35], [-5.86, 1.78, 32.0], [-7.33, -0.7, 32.12], [-4.41, -0.72, 32.15], [-8.7, 1.57, 28.76], [-3.13, -1.43, 29.78], [-5.81, -0.08, 29.89]], "largest_force_eV_per_A": 0.03}, "notes_on_the_results": {"warnings": ["Ba₃MgNb₂O₉'s bare levels, and so the dipole, are those of its partly filled plane, and may be far from a real surface's. So may the line-up, where the crystals hardly bond."]}, "run_times": ["structure search with the learned potential PET-MAD and D3 (126 atoms): 374 s on 16 vCPUs (AMD EPYC).", "r²SCAN+rVV10 potentials and edges of a bulk crystal in our DFT code (15 atoms): 8 s on 16 vCPUs (AMD EPYC).", "HSE06 band edges of a bulk crystal in our DFT code (15 atoms): 10 s on 16 vCPUs (AMD EPYC).", "r²SCAN+rVV10 relaxation of a slab in our DFT code, 5 runs (36 to 126 atoms): 42 to 2,041 s each on 16 vCPUs (Intel Xeon).", "r²SCAN+rVV10 single point of a slab in our DFT code, 5 runs (36 to 126 atoms): 59 to 1,471 s each on 16 vCPUs (Intel Xeon)."]}